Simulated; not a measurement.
{"property": "local vibrational modes of a defect", "host": "4H-SiC", "formula": "SiC", "defect": "S on a site of C", "symbol": "S_C", "charge": "+2", "space_group_of_the_host": "P6_3mc", "series": ["Local modes of an atom on a site of C in 4H-SiC", "Local modes of S_C in 4H-SiC, by charge", "Local modes of S_C(+2) across hosts"], "method": "Every value is calculated by DFT, and not measured, in the plane-wave PAW program VASP 6.6.1, and is in the meta-GGA r²SCAN unless it's under another method's name. The cell has 96 sites, on the lattice of r²SCAN in our DFT code, with one mean-value k-point, a cutoff of 500 eV and the PAW files C_GW_new, S_GW and Si. Its charge has a uniform background, and its forces no correction for that. Each run began with a rough one in PBEsol, from neutral atoms, whose mismatch in charge can set off a BRMIX warning there. The form and spin that it starts from were the lowest at this charge in HSE06, in a search of many sites, shapes and spins in our DFT code, on an earlier build, in which this charge is stable for some Fermi levels. That leaves out states whose carrier spreads into the host's bands. Such a search misses a lower form in about 4% of cases. r²SCAN relaxed that start, and moved the light atom (S#1) by ±0.02 Å along three axes. The other force constants began as the perfect supercell's in r²SCAN, with guessed springs for new bonds. Those that a local mode needs were then calculated, by further moves along it, until at least 95% of it lay along calculated moves. That analysis is by our own code. To compare methods, the screened hybrid HSE06 and the GGAs PBEsol and RPBE were each set to relax the defect in that cell, and to move one light atom there along its stiffest axis. All keep that one lattice. Each method's own would change its values. There is no dispersion term, spin–orbit coupling, temperature or zero-point expansion of the lattice.", "lab_check": "For modes of heavier atoms, r²SCAN passed a check against 45 measured lines in semiconductors, with none in an oxide. It found no mode for one. Its harmonic values of the rest were 2.0% off on average and 9% at worst, and its changes between defects in one host were 8% off, with the right sign in 269 of the 270 that were over 3%. HSE06 was about 2% off, and PBEsol and RPBE 3 to 4% too low. Over both H and heavier atoms, 45 isotope shifts were 4.6% off. Most of the measured lines were read in abstracts, reviews and tables, and no mode in a gap of the host's bands was among them.", "known_error": "In 95 defects in oxides, nitrides and other crystals with wide gaps, a cell of about twice this size changed local modes by 0.5% on average and 2.6% at most, but for one that relaxed otherwise. A 2×2×2 k-mesh changed those of about 120 defects by 0.2% on average and 3% at most. Harder PAW files at 950 eV changed 115 defects' modes by 0.5% on average and 7% at most. Moving every atom changed three defects' by at most 0.2%. A mode near a band's edge can count as local in one cell and not in another, and one can be missed if it's weakly localised, above all in a gap, or if it lies mostly on a displaced neighbour. Under 1,000 cm⁻¹ HSE06's values, which come from its forces, are now and then rough. ", "definitions": "A local mode here lies outside the perfect crystal's phonon bands (over 1% above their top, or in a gap and 2.5% clear of them), and has at least 30% of its kinetic energy on the light atoms and their neighbours. The defect's other atoms may have modes of their own, which are given apart, and only where they were calculated and lie over 2% above the bands. The point group is that of the atoms within about 3 Å of the defect, to 0.05 Å. Modes that it makes degenerate are given as one, at their mean, since the cell's shape and its k-points can split them, and can lower the point group too. Wavenumbers are harmonic unless they're called anharmonic, and are for each element's commonest isotope. Whether a mode shows in infrared absorption or Raman scattering isn't calculated. A light atom's force constants and own wavenumbers are with every other atom held, along its three principal axes, and aren't lines of a spectrum. Its quartiles are those of the wavenumbers among which its kinetic energy along that axis is shared once all atoms move. Inside the host's bands these are rough, since they rest mostly on the perfect crystal's force constants, and are no sharp lines. A small v is a vacancy.", "structure_in_r²SCAN": {"shape": "One S lies on a 4-fold site of C, with 4 Si at 2.17 to 2.19 Å.", "point_group": "C3v", "atoms_Å": {"S#1": "0.000 0.000 0.000", "Si#2": "0.001 -2.050 0.727", "Si#3": "1.778 1.025 0.728", "Si#4": "-1.778 1.026 0.728", "Si#5": "0.001 -0.002 -2.189"}, "largest_force_left_eV/Å": 0.008}, "electrons_in_r²SCAN": {"net_spin_μB": 0, "least_gap_within_one_spin_at_the_k_point_eV": 2.88, "energies_of_other_net_spins_above_it_unrelaxed_eV": {"2 μB": 2.85}}, "top_of_the_host's_phonon_bands_in_r²SCAN": "956 cm⁻¹, from the force constants of a perfect cell of 160 sites. Those lack the long-range field of the longest longitudinal optical waves, which may lie higher, or in a gap. Without that field a gap among the optical bands can also close, and a mode in it then isn't listed.", "local_modes": "In r²SCAN none was found about S#1, whose motion is shared among the host's own modes, or only weakly localised.", "light_atoms_in_r²SCAN": [{"atom": "S#1", "neighbours_Å": {"Si#2": 2.175, "Si#4": 2.178, "Si#3": 2.178, "Si#5": 2.189}, "principal_axes": [{"axis": "0.21 -0.24 0.95", "force_constant_eV/Å²": 20.1, "own_wavenumber_cm⁻¹": 413, "quartiles_cm⁻¹": [290, 400, 510]}, {"axis": "0.22 0.96 0.19", "force_constant_eV/Å²": 20.0, "own_wavenumber_cm⁻¹": 412, "quartiles_cm⁻¹": [260, 410, 510]}, {"axis": "0.95 -0.17 -0.25", "force_constant_eV/Å²": 19.9, "own_wavenumber_cm⁻¹": 411, "quartiles_cm⁻¹": [270, 390, 520]}]}], "own_wavenumber_of_S#1_along_its_stiffest_axis": {"by_method_cm⁻¹": {"r²SCAN": 413, "HSE06": 414, "PBEsol": 401, "RPBE": 406}, "methods'_range_as_%_of_their_mean": 3.1}, "bonds_by_method_Å": {"mean from S#1 to Si#2, Si#4, Si#3 and Si#5": {"r²SCAN": 2.18, "HSE06": 2.181, "PBEsol": 2.183, "RPBE": 2.184}}, "host_crystal": {"primitive_cell_Å": ["3.0779 0.0000 0.0000", "-1.5390 2.6655 0.0000", "0.0000 0.0000 10.0772"], "supercell_matrices": {"96 sites": [[4, 2, 0], [-2, 2, 0], [1, 2, 1]]}}, "run_times": ["r²SCAN relaxation, force constants and local modes, in VASP, in the small cell (96 atoms): 524 s on 16 vCPUs (AMD EPYC).", "HSE06 relaxation and displacements, in VASP, in the small cell (96 atoms): 440 s on 32 vCPUs (Intel Xeon).", "PBEsol relaxation and displacements, in VASP, in the small cell (96 atoms): 183 s on 16 vCPUs (AMD EPYC).", "RPBE relaxation and displacements, in VASP, in the small cell (96 atoms): 297 s on 16 vCPUs (AMD EPYC).", "r²SCAN single point at another spin, in VASP, in the small cell (96 atoms): 105 s on 16 vCPUs (AMD EPYC)."]}